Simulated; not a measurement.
{"material": "Fm-3m Ag(110) on P-3m1 CaZn₂As₂(0001)", "family": "metals on semiconductors and insulators", "design": {"substrate": "CaZn2As2", "film": "Ag", "fit": 1}, "method": "One abrupt interface between two stoichiometric slabs in vacuum, at 0 K, with the film strained to the substrate. Indices are on the axes of each space group's standard setting. Each crystal was relaxed beforehand in r²SCAN+rVV10 in VASP. The learned potential PET-MAD ranked its faces and endings, and with D3 chose the arrangement, and but for magnetic metals and some other magnets set the film's thinning and inner displacements and each slab's far face, which DFT holds as they are. r²SCAN+rVV10 in our DFT code (PAW, 480 eV, dipole correction) relaxed up to 6 Å on each side of the interface, and the same atoms of each slab alone, for up to three pairs of endings. The values are those of the pair with the highest work of separation less the cost of its two cuts, which is the potential's less what the bare slabs gain in DFT. Band edges are those of the unstrained bulk crystals in HSE06, plus any spin–orbit shift from r²SCAN in VASP, lined up by the atoms' potentials in each slab's middle, and followed to the interface along any field there.", "check_against_measurements": {"summary": "The barriers were compared with published measurements on 249 pairs, whatever face was measured and with a pair's two barriers related by its measured gap, and were 0.45 eV off for electrons and 0.53 for holes (root mean square), with the largest misses on wide gaps. Their differences between two substrates under one metal beat predicting none, though for electrons only narrowly without the gaps of over 5 eV, but those between two metals on one substrate didn't: they were 0.44 eV off against 0.38, though 70% of those measured at 0.2 eV or more had the right sign. The works were compared with those of 62 pairs, mostly from liquid drops on ceramics or glass and then raised by 28% (the median by which the solid metals' calculated surface energies exceed their liquids' measured surface tensions), and were 0.76 J/m² too high on average, most of all on nitrides, SiC and diamond, and their differences were worse than predicting none (1.04 against 0.54 J/m²). The dipole is unchecked. Where two metals' barriers were calculated to differ by 0.65 eV or more, the measured difference was typically a third of that, so a ranking of metals is the calculation's, and may not hold in real contacts. The 25 electron barriers that were calculated at 0.6 eV or less, with 1.5 eV or more for holes, were 0.5 eV too low on average. About a fifth of the library was added after this comparison: most of its magnets, ordered alloys and semimetals, every crystal of over 24 atoms, and those with Pr, Nd or a noble gas. Eleven electron barriers with those metals, seven of them Cr's, were then 0.77 eV off, or 0.43 without Cr on BN, which was 2.2 eV too low. Three more were stopped unfinished.", "properties": {"electron barrier": {"bar": "missed, with an error in a change of substrate of 0.63 eV, against a bar of 0.40 and 1.31 for predicting no change", "least_change_taken_as_resolved": "0.65 eV"}, "hole barrier": {"bar": "missed, with an error in a change of substrate of 0.80 eV, against a bar of 0.40 and 1.71 for predicting no change", "least_change_taken_as_resolved": "0.8 eV"}}, "failed": {"a barrier's change between two metals on one substrate": "an error of 0.44 eV, against a bar of 0.40 and 0.38 for predicting no change", "work of separation": "an error in a change of 1.04 J/m², against a bar of 0.45 and 0.54 for predicting no change"}}, "known_limit": "Against measurements of liquid metals on crystals with a gap, this method's works of separation did worse than predicting no change. They are those of ideal, clean faces, and can be many times the measured ones, above all on diamond, SiC and nitrides.", "warnings": ["Nothing tests how far the two crystals would react in time, or whether this interface could be grown. Other faces, endings or oxygen contents can give very different values."], "substrate": {"formula": "CaZn2As2", "space_group": "P-3m1", "lattice_lengths_A": [4.134, 4.134, 6.963], "face": "(0001)", "cells_in_the_ending": 1, "outer_planes_before_relaxing": "Zn, As at 0.8 Å, Ca at 2.6 Å", "on_the_relaxed_bare_face": "each element's outermost atom lies at a depth of 0.0 Å for Zn, 0.4 Å for As and 2.3 Å for Ca", "hse06_gap_eV": 1.21, "r2scan_rvv10_gap_without_spin_orbit_coupling_eV": 0.89, "spin_orbit_coupling_included": true, "bare_ionisation_energy_eV": 4.57, "bare_electron_affinity_eV": 3.36}, "film": {"formula": "Ag", "space_group": "Fm-3m", "lattice_lengths_A": [4.083, 4.083, 4.083], "face": "(110)", "cells_in_the_ending": 1, "outer_planes_before_relaxing": "Ag, Ag at 1.4 Å, Ag at 2.9 Å", "note": "The lattice lengths are the unstrained crystal's, and the bare levels the strained film's.", "bare_work_function_eV": 4.24}, "fit": "5 cells of Ag(110) on 4 of CaZn₂As₂(0001), with [001] along [11-20], in 59.2 Å² and 120 atoms; the film is strained by +1.2% and −0.8% in the plane and −0.2% along its normal", "values": {"electron_barrier_eV": 0.77, "hole_barrier_eV": 0.45, "work_of_separation_J_per_m2": 1.27, "shortest_distance_across_A": 2.51, "interface_dipole_eV": 0.12}, "standard_errors": {}, "definitions": {"electron_barrier_eV": "The substrate's conduction edge less the Fermi level.", "hole_barrier_eV": "The Fermi level less the substrate's valence edge.", "work_of_separation_J_per_m2": "The energy to part the interface into two relaxed slabs, with the film still strained.", "shortest_distance_across_A": "The shortest distance between an atom of the substrate and one of the film.", "interface_dipole_eV": "How far joining raises the film's levels against the substrate's, from where a common vacuum level puts them."}, "search": ["the learned potential PET-MAD, with D3's dispersion, relaxed 32 placings, and has a work of separation of 1.38 J/m² for this one", "CaZn₂As₂ ends, before relaxing and in one cell of its face, in Zn, As at 0.8 Å, Ca at 2.6 Å"], "other_endings": [], "bonding": "shortest distance across 2.51 Å (Ag–Zn, the film's atom first); contacts within 1.17 times their covalent radii and 0.7 Å of both atoms' shortest: Ag–Zn 13.5 per nm² at 2.51–3.07 Å, Ag–As 6.8 per nm² at 2.72–2.84 Å", "structure": {"cell_A": [[4.134, 0.0, 0.0], [0.0, 14.319, 0.0], [0.0, 0.0, 51.2]], "symbols": "Zn As Ca As Zn Zn As Ca As Zn Zn As Ca As Zn Zn As Ca As Zn Zn As Ca As Zn Zn As Ca As Zn Zn As Ca As Zn Zn As Ca As Zn Zn As Ca As Zn Zn As Ca As Zn Zn As Ca As Zn Zn As Ca As Zn Zn As Ca As Zn Zn As Ca As Zn Zn As Ca As Zn Zn As Ca As Zn Ag Ag Ag Ag Ag Ag Ag Ag Ag Ag Ag Ag Ag Ag Ag Ag Ag Ag Ag Ag Ag Ag Ag Ag Ag Ag Ag Ag Ag Ag Ag Ag Ag Ag Ag Ag Ag Ag Ag Ag", "substrate_atoms": 80, "positions_from_the_learned_potential_A": [[2.07, 1.19, 6.85], [4.13, 2.39, 7.22], [0.0, 0.0, 9.16], [2.07, 1.19, 10.96], [0.0, 2.39, 11.73], [2.07, 1.19, 13.54], [0.0, 2.39, 14.31], [0.0, 0.0, 16.12], [2.07, 1.19, 17.92], [0.0, 2.39, 18.69], [2.07, 1.19, 20.5], [0.0, 2.39, 21.28], [0.0, 0.0, 23.08], [2.07, 1.19, 24.88], [0.0, 2.39, 25.65], [2.07, 1.19, 27.47], [4.13, 2.38, 28.24], [0.01, 0.01, 30.04], [2.2, 1.22, 31.91], [0.26, 2.52, 32.52], [0.0, 4.77, 6.85], [2.06, 5.97, 7.22], [2.07, 3.58, 9.16], [4.13, 4.77, 10.96], [2.07, 5.97, 11.73], [0.0, 4.77, 13.54], [2.07, 5.97, 14.31], [2.07, 3.58, 16.12], [0.0, 4.77, 17.92], [2.07, 5.97, 18.69], [0.0, 4.77, 20.5], [2.07, 5.97, 21.28], [2.07, 3.58, 23.08], [0.0, 4.77, 24.88], [2.07, 5.97, 25.65], [0.0, 4.77, 27.47], [2.07, 5.96, 28.23], [2.04, 3.58, 30.01], [4.04, 4.81, 31.78], [1.87, 5.94, 32.64], [2.07, 8.35, 6.85], [4.13, 9.55, 7.22], [0.0, 7.16, 9.16], [2.07, 8.35, 10.96], [0.0, 9.55, 11.73], [2.07, 8.35, 13.54], [0.0, 9.55, 14.31], [0.0, 7.16, 16.12], [2.07, 8.35, 17.92], [0.0, 9.55, 18.69], [2.07, 8.35, 20.5], [0.0, 9.55, 21.28], [0.0, 7.16, 23.08], [2.07, 8.35, 24.88], [0.0, 9.55, 25.65], [2.07, 8.35, 27.47], [4.12, 9.55, 28.25], [0.04, 7.15, 29.98], [2.19, 8.29, 31.83], [0.2, 9.45, 32.48], [0.0, 11.93, 6.85], [2.06, 13.13, 7.22], [2.07, 10.74, 9.16], [4.13, 11.93, 10.96], [2.07, 13.13, 11.73], [4.13, 11.93, 13.54], [2.07, 13.13, 14.31], [2.07, 10.74, 16.12], [4.13, 11.93, 17.92], [2.07, 13.13, 18.69], [4.13, 11.93, 20.5], [2.07, 13.13, 21.28], [2.07, 10.74, 23.08], [4.13, 11.93, 24.88], [2.07, 13.13, 25.65], [4.13, 11.93, 27.47], [2.07, 13.13, 28.26], [2.03, 10.74, 30.04], [3.94, 11.9, 32.0], [1.77, 13.2, 32.51], [1.14, 0.21, 44.35], [3.21, 13.1, 43.05], [1.14, 0.22, 41.54], [3.21, 13.1, 40.13], [1.14, 0.23, 38.72], [3.21, 13.11, 37.3], [1.14, 0.2, 35.86], [3.33, 13.07, 34.5], [1.14, 3.08, 44.35], [3.21, 1.64, 43.05], [1.14, 3.08, 41.54], [3.21, 1.64, 40.13], [1.14, 3.1, 38.68], [3.2, 1.66, 37.26], [1.1, 3.07, 35.77], [3.09, 1.56, 34.47], [1.14, 5.94, 44.35], [3.21, 4.51, 43.05], [1.14, 5.94, 41.54], [3.21, 4.51, 40.13], [1.14, 5.95, 38.65], [3.2, 4.51, 37.2], [1.19, 5.96, 35.7], [3.26, 4.49, 34.36], [1.14, 8.8, 44.35], [3.21, 7.37, 43.05], [1.14, 8.81, 41.54], [3.21, 7.37, 40.13], [1.14, 8.79, 38.69], [3.22, 7.36, 37.2], [1.1, 8.83, 35.79], [3.22, 7.48, 34.33], [1.14, 11.67, 44.35], [3.21, 10.24, 43.05], [1.14, 11.67, 41.54], [3.21, 10.24, 40.13], [1.14, 11.66, 38.73], [3.2, 10.22, 37.3], [1.16, 11.68, 35.89], [3.13, 10.31, 34.53]], "relaxed_positions_A": [[2.07, 1.19, 6.85], [4.13, 2.39, 7.22], [0.0, 0.0, 9.16], [2.07, 1.19, 10.96], [0.0, 2.39, 11.73], [2.07, 1.19, 13.54], [0.0, 2.39, 14.31], [0.0, 0.0, 16.12], [2.07, 1.19, 17.92], [0.0, 2.39, 18.69], [2.07, 1.19, 20.5], [0.0, 2.39, 21.28], [0.0, 0.0, 23.08], [2.07, 1.19, 24.88], [0.0, 2.39, 25.65], [2.07, 1.19, 27.47], [4.13, 2.38, 28.23], [0.0, 0.01, 30.06], [2.19, 1.23, 31.91], [0.23, 2.53, 32.53], [0.0, 4.77, 6.85], [2.06, 5.97, 7.22], [2.07, 3.58, 9.16], [4.13, 4.77, 10.96], [2.07, 5.97, 11.73], [0.0, 4.77, 13.54], [2.07, 5.97, 14.31], [2.07, 3.58, 16.12], [0.0, 4.77, 17.92], [2.07, 5.97, 18.69], [0.0, 4.77, 20.5], [2.07, 5.97, 21.28], [2.07, 3.58, 23.08], [0.0, 4.77, 24.88], [2.07, 5.97, 25.65], [0.0, 4.77, 27.47], [2.07, 5.96, 28.21], [2.05, 3.58, 30.02], [4.04, 4.82, 31.79], [1.86, 5.95, 32.68], [2.07, 8.35, 6.85], [4.13, 9.55, 7.22], [0.0, 7.16, 9.16], [2.07, 8.35, 10.96], [0.0, 9.55, 11.73], [2.07, 8.35, 13.54], [0.0, 9.55, 14.31], [0.0, 7.16, 16.12], [2.07, 8.35, 17.92], [0.0, 9.55, 18.69], [2.07, 8.35, 20.5], [0.0, 9.55, 21.28], [0.0, 7.16, 23.08], [2.07, 8.35, 24.88], [0.0, 9.55, 25.65], [2.07, 8.35, 27.47], [4.13, 9.55, 28.24], [0.04, 7.15, 30.0], [2.19, 8.3, 31.83], [0.2, 9.45, 32.51], [0.0, 11.93, 6.85], [2.06, 13.13, 7.22], [2.07, 10.74, 9.16], [4.13, 11.93, 10.96], [2.07, 13.13, 11.73], [4.13, 11.93, 13.54], [2.07, 13.13, 14.31], [2.07, 10.74, 16.12], [4.13, 11.93, 17.92], [2.07, 13.13, 18.69], [4.13, 11.93, 20.5], [2.07, 13.13, 21.28], [2.07, 10.74, 23.08], [4.13, 11.93, 24.88], [2.07, 13.13, 25.65], [4.13, 11.93, 27.47], [2.07, 13.12, 28.25], [2.03, 10.74, 30.06], [3.94, 11.9, 32.01], [1.78, 13.2, 32.53], [1.14, 0.22, 44.36], [3.2, 13.1, 43.05], [1.14, 0.22, 41.55], [3.21, 13.1, 40.13], [1.14, 0.23, 38.72], [3.22, 13.12, 37.31], [1.15, 0.19, 35.86], [3.34, 13.08, 34.52], [1.14, 3.08, 44.36], [3.2, 1.65, 43.05], [1.14, 3.08, 41.55], [3.21, 1.65, 40.13], [1.14, 3.1, 38.68], [3.21, 1.67, 37.28], [1.1, 3.07, 35.76], [3.09, 1.57, 34.49], [1.14, 5.94, 44.36], [3.2, 4.51, 43.05], [1.14, 5.95, 41.55], [3.21, 4.51, 40.13], [1.13, 5.94, 38.65], [3.19, 4.52, 37.22], [1.19, 5.97, 35.67], [3.26, 4.48, 34.37], [1.14, 8.81, 44.36], [3.2, 7.38, 43.05], [1.14, 8.81, 41.55], [3.21, 7.38, 40.13], [1.15, 8.79, 38.69], [3.22, 7.36, 37.22], [1.09, 8.84, 35.79], [3.21, 7.49, 34.35], [1.14, 11.67, 44.36], [3.2, 10.24, 43.05], [1.14, 11.68, 41.55], [3.21, 10.24, 40.13], [1.13, 11.67, 38.73], [3.19, 10.23, 37.32], [1.17, 11.69, 35.89], [3.15, 10.32, 34.55]], "largest_force_eV_per_A": 0.042}, "run_times": ["structure search with the learned potential PET-MAD and D3 (120 atoms): 115 s on 16 vCPUs (AMD EPYC).", "r²SCAN+rVV10 potentials and edges of a bulk crystal in our DFT code (5 atoms): 8 s on 16 vCPUs (Intel Xeon).", "HSE06 band edges of a bulk crystal in our DFT code (5 atoms): 12 s on 16 vCPUs (Intel Xeon).", "r²SCAN+rVV10 relaxation of a slab in our DFT code, 3 runs (40 to 120 atoms): 20 to 493 s each on 16 vCPUs (AMD EPYC, Intel Xeon).", "r²SCAN+rVV10 single point of a slab in our DFT code, 3 runs (40 to 120 atoms): 64 to 271 s each on 16 vCPUs (AMD EPYC)."]}